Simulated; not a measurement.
{"property": "how strain changes a point defect's energies", "host": "monoclinic HfO2", "formula": "HfO2", "defect": "Ba on a site of Hf paired with S on a site of O", "symbol": "Ba_Hf–S_O", "method": "Plane-wave PAW DFT, in a supercell of 144 sites with one k-point away from Γ, Gaussian smearing of 0.01 eV and no symmetry, at 0 K and without vibrations, dispersion or spin–orbit coupling. Each charge starts from its own lowest site, structure and spin, which a search of many sites, rebonded shapes and random moves had found in r²SCAN and HSE06, without strain and with an older build. HSE06 relaxed the atoms to 0.005 eV/Å without strain, and to 0.01 at each strain of the series. DD-r²SCAN and r²SCAN each moved the atoms again, without strain. Each method has its own lattice and elastic constants, and its cutoff's middle is 510 eV in HSE06, 570 eV in DD-r²SCAN and 570 eV in r²SCAN. DD-r²SCAN is a dielectric-dependent global hybrid on r²SCAN, whose 22.0% of exact exchange is the inverse of r²SCAN's optical permittivity. Each relaxed cell was searched for lower electronic states. A strained one starts from the unstrained structure and magnetic order, so another form may come lower under strain. Dipoles come from the stress less the perfect supercell's, averaged over the defect's own symmetry. Charged formation energies have Kumagai and Oba's correction, with r²SCAN's static permittivity and its slope in the strain. Their dipoles take the band edge's own slope, in place of the program's estimated offset.", "known_error": "Against measurements, and as a share of their mean size, HSE06 missed the volumes of 12 dopants in Si, Ge, GaAs and diamond by 20% on average, the pressure shifts of 16 levels in Si, Ge, GaAs and InP by 19%, and the traceless dipoles of 6 defects in Si and diamond by 26%, with every clear sign right. Most of those levels' shifts are largely the band's own. No other host was checked, and so no oxide or nitride.", "definitions": "Strain and stress are positive in tension. The conventional cell's a lies along x and its b in the plane of x and y, and tensors are listed as xx, yy, zz, yz, xz and xy. The elastic dipole is minus the formation energy's slope in the strain, with the atoms' chemical potentials fixed. The relaxation volume is that energy's slope in the pressure, where 1 Å³ is 6.24 meV/GPa. It's the crystal's change of volume at a fixed number of sites. An atom's listed neighbours are only its nearest, and may leave out bonds that are over about a tenth longer. A charged defect's values depend on where its electrons go, and have the Fermi level tied to the valence band's top unless they name the conduction band. Where a strain splits either edge, dipoles and slopes take its mean, while the series takes the highest valence state and the lowest conduction one. Under biaxial strain the crystal is a film on the named plane with a free face, and under uniaxial stress a bar along the named direction with free sides, both by linear elasticity. The values hold only for the printed form and its copies under the host's symmetry. Any form on an unlike site or along an unlike bond wasn't strained, though it can lie close in energy and have slopes of the other sign.", "notes": ["By the search it can also take the charge +4, at which it wasn't strained."], "host_crystal": {"space_group": "P2_1/c", "a_b_c_Å": {"HSE06": [5.127, 5.174, 5.302], "DD-r²SCAN": [5.102, 5.164, 5.274], "r²SCAN": [5.113, 5.182, 5.295]}, "β_in_HSE06_degrees": 99.6, "volume_per_atom_Å3": {"HSE06": 11.56, "DD-r²SCAN": 11.42, "r²SCAN": 11.53}, "bulk_modulus_GPa": {"HSE06": 209, "DD-r²SCAN": 202, "r²SCAN": 195}, "elastic_constants_in_HSE06_GPa": {"C11": 358, "C12": 180, "C13": 107, "C15": 45, "C22": 421, "C23": 174, "C25": -9, "C33": 305, "C35": 2, "C44": 97, "C46": -11, "C55": 101, "C66": 141}, "band_gap_eV": {"HSE06": 5.72, "DD-r²SCAN": 6.59, "r²SCAN": 4.59}, "gap_under_pressure_meV_per_GPa": {"HSE06": 0.4, "DD-r²SCAN": 7.8, "r²SCAN": 5.4}, "dipole_to_add_per_unit_charge_for_the_conduction_band_in_HSE06_eV": [0.9, 1.7, -2.1, 0.0, -2.7, 0.0]}, "states": [{"charge": 2, "net_spin_μB": 0, "structure_in_HSE06": {"point_group_within_0.1_Å": "1", "in_words": "One Ba has 4 O at 2.30 to 2.55 Å, 2 O at 2.75 to 2.83 Å, 2 O at 3.00 to 3.06 Å and 1 S at 3.12 Å, and lies 0.81 Å from a site of Hf, which in the perfect crystal has 7 neighbours at a mean 2.15 Å. One S lies between the sites, with 2 O at 1.62 to 1.63 Å. A site of O, which in the perfect crystal has 3 neighbours at a mean 2.08 Å, is empty, with 1 Ba at 1.36 Å and 2 Hf at 2.35 to 2.40 Å from its middle. The host's other largest moves are O by 0.37 Å, O by 0.35 Å, Hf by 0.31 Å and Hf by 0.31 Å.", "nearest_atoms_Å": ["Ba -0.63 0.78 -0.52", "S 0.06 -2.04 0.63", "O 0.08 -1.53 -0.92", "O -0.10 -0.69 1.50", "O -2.02 1.84 -2.02", "Hf 1.92 2.99 -0.95", "Hf 1.54 0.58 1.98", "O -2.40 1.85 0.83", "O 0.91 1.93 -2.49", "O 0.00 3.67 -1.00", "O -2.25 -0.92 -2.10", "O -2.77 -1.03 0.73"]}, "Bader_charges_and_volumes_in_HSE06": "Ba +1.56 e and 20.7 Å³; S +1.18 e and 10.8 Å³; the perfect host's Hf +2.77 e and 9.8 Å³; the perfect host's O -1.39 e and 12.5 Å³", "elastic_dipole_eV": {"HSE06": [28.8, 35.4, 22.3, -4.8, 1.8, 3.3], "DD-r²SCAN": [28.9, 37.1, 21.6, -5.4, 1.9, 3.7], "r²SCAN": [28.9, 36.0, 21.4, -5.1, 1.9, 3.6]}, "relaxation_volume_Å3": {"HSE06": 20.1, "DD-r²SCAN": 19.8, "r²SCAN": 20.6}, "relaxation_volume_with_the_Fermi_level_at_the_conduction_band_Å3": {"HSE06": 20.3, "DD-r²SCAN": 22.3, "r²SCAN": 22.3}, "slopes_of_the_formation_energy": {"meV_per_%_of_biaxial_strain": {"(0 0 1)": {"HSE06": -431, "DD-r²SCAN": -448, "r²SCAN": -438}}, "meV_per_%_of_strain_under_uniaxial_stress": {"[1 0 0]": {"HSE06": -115, "DD-r²SCAN": -114, "r²SCAN": -118}}}}, {"charge": 0, "net_spin_μB": 0, "structure_in_HSE06": {"point_group_within_0.1_Å": "1", "in_words": "One Ba has 6 O at 2.31 to 2.61 Å and 1 S at 2.72 Å, and lies 0.22 Å from a site of Hf, which in the perfect crystal has 7 neighbours at a mean 2.15 Å. One S lies between the sites, with 1 O at 1.66 Å. A site of O, which in the perfect crystal has 3 neighbours at a mean 2.08 Å, is empty, with 1 Ba at 2.06 Å and 2 Hf at 2.25 to 2.36 Å from its middle. The host's other largest moves are O by 0.51 Å, O by 0.44 Å, Hf by 0.39 Å and O by 0.37 Å.", "nearest_atoms_Å": ["Ba -0.64 -1.42 0.09", "S 0.21 1.15 0.38", "O 0.81 2.70 0.41", "Hf -0.36 1.00 -2.48", "O 1.47 -2.26 0.55", "Hf 2.54 1.29 -0.27", "O -1.61 -2.94 -1.43", "O -2.02 -2.96 1.46", "O -1.93 -0.06 -1.61", "O 0.00 -0.74 2.51", "O -2.48 -0.03 1.31"]}, "Bader_charges_and_volumes_in_HSE06": "Ba +1.52 e and 19.4 Å³; S -0.08 e and 16.6 Å³", "elastic_dipole_eV": {"HSE06": [35.1, 33.9, 19.4, -1.0, 8.5, -4.2], "DD-r²SCAN": [36.2, 34.3, 19.4, -0.9, 9.3, -4.1], "r²SCAN": [35.5, 33.4, 19.3, -0.8, 9.1, -4.2]}, "relaxation_volume_Å3": {"HSE06": 20.0, "DD-r²SCAN": 19.8, "r²SCAN": 20.4}, "slopes_of_the_formation_energy": {"meV_per_%_of_biaxial_strain": {"(0 0 1)": {"HSE06": -481, "DD-r²SCAN": -492, "r²SCAN": -477}}, "meV_per_%_of_strain_under_uniaxial_stress": {"[1 0 0]": {"HSE06": -155, "DD-r²SCAN": -162, "r²SCAN": -160}}}}, {"charge": -2, "net_spin_μB": 0, "structure_in_HSE06": {"point_group_within_0.1_Å": "1", "in_words": "One Ba has 3 O at 2.35 to 2.39 Å, 3 O at 2.54 to 2.64 Å and 1 S at 2.85 Å, and lies 0.20 Å from a site of Hf, which in the perfect crystal has 7 neighbours at a mean 2.15 Å. One S lies between the sites, with 2 Hf at 2.40 to 2.44 Å, 2 O at 2.62 to 2.71 Å, 1 Hf at 2.76 Å, 1 Ba at 2.85 Å and 2 O at 2.87 to 2.90 Å. A site of O, which in the perfect crystal has 3 neighbours at a mean 2.08 Å, is empty, with 1 Ba at 2.22 Å and 2 Hf at 2.31 to 2.37 Å from its middle. The host's other largest moves are O by 0.56 Å, O by 0.49 Å, O by 0.38 Å and O by 0.37 Å.", "nearest_atoms_Å": ["Ba -0.33 -0.38 -1.60", "S 0.03 -0.03 1.21", "Hf -1.07 2.10 1.16", "O 1.77 -1.32 -1.15", "O 0.76 1.60 -2.27", "Hf 2.30 -0.79 0.72", "O -1.29 -1.91 -3.17", "O -1.76 -2.00 -0.26", "O -1.68 0.93 -3.34", "O 1.06 -2.44 1.29", "O -2.19 1.07 -0.41", "Hf -1.26 -0.19 3.64", "O -0.38 1.63 3.31", "O -2.01 -1.72 2.32", "O -2.56 0.85 2.15"]}, "Bader_charges_and_volumes_in_HSE06": "Ba +1.52 e and 19.5 Å³; S -1.21 e and 20.7 Å³", "elastic_dipole_eV": {"HSE06": [42.1, 45.0, 17.8, -0.2, 7.3, -5.2], "DD-r²SCAN": [43.7, 45.5, 18.8, -0.2, 8.2, -5.3], "r²SCAN": [42.2, 44.3, 18.3, -0.3, 8.0, -5.1]}, "relaxation_volume_Å3": {"HSE06": 22.8, "DD-r²SCAN": 22.7, "r²SCAN": 23.1}, "relaxation_volume_with_the_Fermi_level_at_the_conduction_band_Å3": {"HSE06": 22.6, "DD-r²SCAN": 20.2, "r²SCAN": 21.4}, "slopes_of_the_formation_energy": {"meV_per_%_of_biaxial_strain": {"(0 0 1)": {"HSE06": -682, "DD-r²SCAN": -689, "r²SCAN": -665}}, "meV_per_%_of_strain_under_uniaxial_stress": {"[1 0 0]": {"HSE06": -191, "DD-r²SCAN": -198, "r²SCAN": -191}}}}], "levels": [{"transition": "(+2/0)", "notes": ["These charges' lowest forms are different centres, on unlike sites, along unlike axes or with their parts exchanged. So this level and its shifts hold only if the defect can move from one to the other."], "above_the_valence_band_eV": {"HSE06": 2.32, "DD-r²SCAN": 2.7, "r²SCAN": 1.52}, "growth_of_its_distance_from_the_valence_band_meV_per_GPa": {"HSE06": -1, "DD-r²SCAN": 0, "r²SCAN": -1}, "growth_of_its_distance_from_the_conduction_band_meV_per_GPa": {"HSE06": 1, "DD-r²SCAN": 8, "r²SCAN": 6}}, {"transition": "(0/-2)", "notes": ["These charges' lowest forms are different centres, on unlike sites, along unlike axes or with their parts exchanged. So this level and its shifts hold only if the defect can move from one to the other."], "above_the_valence_band_eV": {"HSE06": 2.77, "DD-r²SCAN": 3.18, "r²SCAN": 1.97}, "growth_of_its_distance_from_the_valence_band_meV_per_GPa": {"HSE06": 9, "DD-r²SCAN": 9, "r²SCAN": 8}, "growth_of_its_distance_from_the_conduction_band_meV_per_GPa": {"HSE06": -8, "DD-r²SCAN": -1, "r²SCAN": -3}}], "agreement_of_the_methods": "Each of the defect's volumes and slopes has 3 methods. Of the 14 that aren't close to zero, they agree on every sign, and their range is a median 4% of the largest size. They agree on the order of the charges' volumes.", "series_in_HSE06": {"hydrostatic_pressure": {"volume_change_%": [-1.5, 0.0, 1.5], "pressure_GPa": [3.05, 0.0, -3.16], "band_gap_eV": [5.732, 5.718, 5.723], "charge_+2": {"change_in_formation_energy_meV": [380, 0, -405], "the_same_at_the_conduction_band_meV": [408, 0, -395], "mean_distance_from_Ba_to_its_4_nearest_O_Å": [2.433, 2.443, 2.454], "mean_distance_from_S_to_its_2_nearest_O_Å": [1.622, 1.623, 1.624]}, "charge_0": {"change_in_formation_energy_meV": [380, 0, -403], "mean_distance_from_Ba_to_its_5_nearest_O_Å": [2.444, 2.457, 2.472], "mean_distance_from_S_to_its_1_nearest_O_Å": [1.66, 1.66, 1.659]}, "charge_-2": {"change_in_formation_energy_meV": [439, 0, -452], "mean_distance_from_Ba_to_its_5_nearest_O_Å": [2.427, 2.439, 2.455], "mean_distance_from_S_to_its_2_nearest_Hf_Å": [2.416, 2.423, 2.43]}, "(+2/0)_between_different_centres_above_the_valence_band_eV": [2.316, 2.316, 2.317], "(0/-2)_between_different_centres_above_the_valence_band_eV": [2.801, 2.772, 2.747]}, "biaxial_strain_on_(0 0 1)": {"strain_%": [-2.0, -1.0, 0.0, 1.0, 2.0], "stress_GPa": [-8.91, -4.41, 0.0, 4.24, 8.28], "volume_change_per_unit_strain": 1.08, "band_gap_eV": [5.882, 5.782, 5.718, 5.67, 5.63], "rise_of_the_valence_top_beyond_its_mean_slope_meV": [-37, -8, 0, -7, -28], "charge_+2": {"change_in_formation_energy_meV": [783, 411, 0, -442, -912], "the_same_at_the_conduction_band_meV": [1111, 539, 0, -538, -1089], "mean_distance_from_Ba_to_its_4_nearest_O_Å": [2.424, 2.433, 2.443, 2.454, 2.465], "mean_distance_from_S_to_its_2_nearest_O_Å": [1.618, 1.621, 1.623, 1.624, 1.625]}, "charge_0": {"change_in_formation_energy_meV": [971, 482, 0, -481, -964], "mean_distance_from_Ba_to_its_5_nearest_O_Å": [2.444, 2.449, 2.457, 2.465, 2.474], "mean_distance_from_S_to_its_1_nearest_O_Å": [1.657, 1.659, 1.66, 1.66, 1.661]}, "charge_-2": {"change_in_formation_energy_meV": [1461, 702, 0, -665, -1301], "mean_distance_from_Ba_to_its_5_nearest_O_Å": [2.418, 2.428, 2.439, 2.452, 2.466], "mean_distance_from_S_to_its_2_nearest_Hf_Å": [2.396, 2.409, 2.423, 2.438, 2.453]}, "(+2/0)_between_different_centres_above_the_valence_band_eV": [2.41, 2.351, 2.316, 2.296, 2.29], "(0/-2)_between_different_centres_above_the_valence_band_eV": [3.016, 2.881, 2.772, 2.68, 2.603]}, "uniaxial_stress_along_[1 0 0]": {"strain_%": [-1.0, 0.0, 1.0], "stress_GPa": [-2.48, 0.0, 2.59], "volume_change_per_unit_strain": 0.49, "band_gap_eV": [5.737, 5.718, 5.7], "charge_+2": {"change_in_formation_energy_meV": [110, 0, -122], "the_same_at_the_conduction_band_meV": [148, 0, -159], "mean_distance_from_Ba_to_its_4_nearest_O_Å": [2.442, 2.443, 2.445], "mean_distance_from_S_to_its_2_nearest_O_Å": [1.621, 1.623, 1.625]}, "charge_0": {"change_in_formation_energy_meV": [147, 0, -163], "mean_distance_from_Ba_to_its_5_nearest_O_Å": [2.454, 2.457, 2.459], "mean_distance_from_S_to_its_1_nearest_O_Å": [1.66, 1.66, 1.659]}, "charge_-2": {"change_in_formation_energy_meV": [182, 0, -201], "mean_distance_from_Ba_to_its_5_nearest_O_Å": [2.436, 2.439, 2.443], "mean_distance_from_S_to_its_2_nearest_Hf_Å": [2.419, 2.423, 2.428]}, "(+2/0)_between_different_centres_above_the_valence_band_eV": [2.334, 2.316, 2.295], "(0/-2)_between_different_centres_above_the_valence_band_eV": [2.789, 2.772, 2.753]}}, "run_times": ["HSE06 relaxation and search for lower states of the perfect supercell, in the DFT code (144 atoms): 42 s on one H200.", "HSE06 relaxation and search for lower states, in the DFT code, 3 runs (144 atoms): 45 to 59 s each on one H100.", "HSE06 relaxations and searches for lower states under strain of the perfect supercell, in the DFT code, 2 runs (144 atoms): 76 to 92 s each on one H200.", "HSE06 relaxations and searches for lower states under strain of the perfect supercell, in the DFT code (144 atoms): 138 s on one H100.", "HSE06 relaxations and searches for lower states under strain, in the DFT code, 3 runs (144 atoms): 298 to 307 s each on one H100.", "DD-r²SCAN relaxation and search for lower states of the perfect supercell, in the DFT code (144 atoms): 56 s on one H200.", "DD-r²SCAN relaxation and search for lower states, in the DFT code, 3 runs (144 atoms): 65 to 71 s each on one H100.", "r²SCAN relaxation and search for lower states of the perfect supercell, in the DFT code (144 atoms): 178 s on 16 vCPUs (AMD EPYC).", "r²SCAN relaxation and search for lower states, in the DFT code, 3 runs (144 atoms): 225 to 358 s each on 16 vCPUs (Intel Xeon 6975P-C, Intel Xeon Platinum 8488C)."]}